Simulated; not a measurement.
{"series": "Paramagnetic Bi on a cation's site, where that cation's formal charge and the defect's charge add to +4, with S = 1/2", "what_changes": "the host or the site, and with them perhaps the atom that holds the spin", "about": "These values are gathered from the members' own records, and the series may have further members that aren't given here. A pair of members is compared in the methods that have both. The methods disagree on it if two put it in opposite orders, each by more than any stated margin, and it's otherwise too close to tell if one is within that margin. Signs are counted likewise. A percentage is null where the mean size is within the margin. Agreement between methods doesn't show that they're right.", "quantities": [{"quantity": "the isotropic hyperfine coupling of ²⁰⁹Bi, in MHz", "methods_and_checks": ["These are calculated by DFT in VASP, in HSE06, a dielectric-dependent PBE0, r²SCAN and PBEsol, all at HSE06's static structure, with no spin–orbit coupling. Even in the hybrids, a small isotropic part can be off by tens of per cent or more for that reason, as each record's tests on radicals show. Each cell has one k-point. For the same spin density a coupling goes as 1/S. Against measured couplings, HSE06's median error in size was 7% for nuclei other than transition-metal guests' own, which passed our check, and 39% for those, which missed it: d³ and d⁵ ions were too small, and the d⁷ and d⁸ ions of Co, Ni and Cu too large."], "members": [{"member": "Bi_Al(+1) in α-Al₂O₃", "HSE06": 30483.0, "DD-PBE0": 31509.0, "r²SCAN": 29891.0}, {"member": "Bi_Ga(+1) in zinc-blende GaAs", "HSE06": 12304.0, "DD-PBE0": 11131.0, "r²SCAN": 12359.0}, {"member": "Bi_Ga(+1) in β-Ga₂O₃", "note": "on site 2 of Ga's 2 kinds (6 O at a mean 2.00 Å in the crystal)", "HSE06": 29941.0, "DD-PBE0": 30268.0, "r²SCAN": 28730.0}, {"member": "Bi_Hf(0) in hafnon, HfSiO₄", "HSE06": 35534.0, "DD-PBE0": 36035.0, "r²SCAN": 34528.0}, {"member": "Bi_Hf(0) in monoclinic HfO₂", "note": "never the lowest charge", "HSE06": 30217.0, "DD-PBE0": 29749.0, "r²SCAN": 29143.0}, {"member": "Bi_In(+1) in bixbyite In₂O₃", "note": "on site 2 of In's 2 kinds (6 O at a mean 2.19 Å in the crystal)", "HSE06": 26345.0, "DD-PBE0": 26074.0, "r²SCAN": 24702.0}, {"member": "Bi_In(+1) in zinc-blende InP", "HSE06": 13153.0, "DD-PBE0": 12092.0, "r²SCAN": 13083.0}, {"member": "Bi_La(+1) in hexagonal La₂O₃", "note": "never the lowest charge", "HSE06": 16694.0, "DD-PBE0": 16566.0, "r²SCAN": 15436.0}, {"member": "Bi_Si(0) in orthorhombic Si₂N₂O", "HSE06": 19655.0, "DD-PBE0": 20135.0, "r²SCAN": 19183.0}, {"member": "Bi_Si(0) in α-quartz SiO₂", "HSE06": 22223.0, "DD-PBE0": 23582.0, "r²SCAN": 21766.0}, {"member": "Bi_Si(0) in β-Si₃N₄", "note": "never the lowest charge", "HSE06": 24879.0, "DD-PBE0": 24915.0, "r²SCAN": 24847.0}, {"member": "Bi_Sn(0) in rutile SnO₂", "HSE06": 30026.0, "DD-PBE0": 29934.0, "r²SCAN": 28375.0}, {"member": "Bi_Ti(0) in anatase TiO₂", "note": "never the lowest charge", "HSE06": 29343.0, "DD-PBE0": 27530.0, "r²SCAN": 27429.0, "PBEsol": 23287.0}, {"member": "Bi_Y(+1) in bixbyite Y₂O₃", "note": "on site 1 of Y's 2 kinds (6 O at a mean 2.28 Å in the crystal); never the lowest charge", "HSE06": 26647.0, "DD-PBE0": 27027.0, "r²SCAN": 25650.0, "PBEsol": 22277.0}, {"member": "Bi_Zn(+2) in wurtzite ZnO", "note": "no value for PBEsol, whose state differs from HSE06's", "HSE06": 19480.0, "DD-PBE0": 19177.0, "r²SCAN": 17293.0}, {"member": "Bi_Zr(0) in monoclinic ZrO₂", "note": "a small coupling of Zr is rough; never the lowest charge", "HSE06": 29547.0, "DD-PBE0": 28815.0, "r²SCAN": 28380.0, "PBEsol": 24529.0}]}, {"quantity": "the net spin in the space that is nearer to the guest than to any other atom, in electrons", "methods_and_checks": ["These are calculated by DFT in VASP, in HSE06, a dielectric-dependent PBE0, r²SCAN and PBEsol, all at HSE06's static structure, with no spin–orbit coupling. Even in the hybrids, a small isotropic part can be off by tens of per cent or more for that reason, as each record's tests on radicals show. Each cell has one k-point. For the same spin density a coupling goes as 1/S. Against measured couplings, HSE06's median error in size was 7% for nuclei other than transition-metal guests' own, which passed our check, and 39% for those, which missed it: d³ and d⁵ ions were too small, and the d⁷ and d⁸ ions of Co, Ni and Cu too large."], "members": [{"member": "Bi_Al(+1) in α-Al₂O₃", "HSE06": 0.247, "DD-PBE0": 0.252, "r²SCAN": 0.238, "PBEsol": 0.226}, {"member": "Bi_Ga(+1) in zinc-blende GaAs", "HSE06": 0.003, "DD-PBE0": 0.031, "r²SCAN": -0.002, "PBEsol": 0.053}, {"member": "Bi_Ga(+1) in β-Ga₂O₃", "note": "on site 2 of Ga's 2 kinds (6 O at a mean 2.00 Å in the crystal)", "HSE06": 0.215, "DD-PBE0": 0.217, "r²SCAN": 0.204, "PBEsol": 0.186}, {"member": "Bi_Hf(0) in hafnon, HfSiO₄", "HSE06": 0.268, "DD-PBE0": 0.271, "r²SCAN": 0.25, "PBEsol": 0.231}, {"member": "Bi_Hf(0) in monoclinic HfO₂", "note": "never the lowest charge", "HSE06": 0.239, "DD-PBE0": 0.236, "r²SCAN": 0.225, "PBEsol": 0.208}, {"member": "Bi_In(+1) in bixbyite In₂O₃", "note": "on site 2 of In's 2 kinds (6 O at a mean 2.19 Å in the crystal)", "HSE06": 0.19, "DD-PBE0": 0.188, "r²SCAN": 0.178, "PBEsol": 0.159}, {"member": "Bi_In(+1) in zinc-blende InP", "HSE06": 0.0, "DD-PBE0": 0.026, "r²SCAN": 0.005, "PBEsol": 0.052}, {"member": "Bi_La(+1) in hexagonal La₂O₃", "note": "never the lowest charge", "HSE06": 0.193, "DD-PBE0": 0.192, "r²SCAN": 0.178, "PBEsol": 0.166}, {"member": "Bi_Si(0) in orthorhombic Si₂N₂O", "HSE06": 0.22, "DD-PBE0": 0.221, "r²SCAN": 0.216, "PBEsol": 0.21}, {"member": "Bi_Si(0) in α-quartz SiO₂", "HSE06": 0.225, "DD-PBE0": 0.23, "r²SCAN": 0.223, "PBEsol": 0.216}, {"member": "Bi_Si(0) in β-Si₃N₄", "note": "never the lowest charge", "HSE06": 0.208, "DD-PBE0": 0.208, "r²SCAN": 0.207, "PBEsol": 0.208}, {"member": "Bi_Sn(0) in rutile SnO₂", "HSE06": 0.221, "DD-PBE0": 0.221, "r²SCAN": 0.203, "PBEsol": 0.174}, {"member": "Bi_Ti(0) in anatase TiO₂", "note": "never the lowest charge", "HSE06": 0.224, "DD-PBE0": 0.212, "r²SCAN": 0.203, "PBEsol": 0.183}, {"member": "Bi_Y(+1) in bixbyite Y₂O₃", "note": "on site 1 of Y's 2 kinds (6 O at a mean 2.28 Å in the crystal); never the lowest charge", "HSE06": 0.182, "DD-PBE0": 0.184, "r²SCAN": 0.177, "PBEsol": 0.169}, {"member": "Bi_Zn(+2) in wurtzite ZnO", "note": "no value for PBEsol, whose state differs from HSE06's", "HSE06": 0.14, "DD-PBE0": 0.14, "r²SCAN": 0.134}, {"member": "Bi_Zr(0) in monoclinic ZrO₂", "note": "a small coupling of Zr is rough; never the lowest charge", "HSE06": 0.234, "DD-PBE0": 0.229, "r²SCAN": 0.218, "PBEsol": 0.201}], "agreement": {"margin": 0.02, "all methods": {"on_each_member's_sign": {"agree": 14, "disagree": 0, "too_close_to_tell": 2}, "on_each_pair's_order": {"agree": 72, "disagree": 0, "too_close_to_tell": 48}}, "DD-PBE0 against HSE06": {"on_each_member's_sign": {"agree": 14, "disagree": 0, "too_close_to_tell": 2}, "on_each_pair's_order": {"agree": 84, "disagree": 0, "too_close_to_tell": 36}, "mean_difference": 0.00306, "mean_absolute_difference_as_percent_of_the_mean_size": 3.2, "mean_absolute_difference_in_changes_between_members_as_percent_of_their_mean_size": 13.0}, "r²SCAN against HSE06": {"on_each_member's_sign": {"agree": 14, "disagree": 0, "too_close_to_tell": 2}, "on_each_pair's_order": {"agree": 83, "disagree": 0, "too_close_to_tell": 37}, "mean_difference": -0.0095, "mean_absolute_difference_as_percent_of_the_mean_size": 5.4, "mean_absolute_difference_in_changes_between_members_as_percent_of_their_mean_size": 11.2}, "PBEsol against HSE06": {"on_each_member's_sign": {"agree": 13, "disagree": 0, "too_close_to_tell": 2}, "on_each_pair's_order": {"agree": 58, "disagree": 0, "too_close_to_tell": 47}, "mean_difference": -0.0151, "mean_absolute_difference_as_percent_of_the_mean_size": 15.0, "mean_absolute_difference_in_changes_between_members_as_percent_of_their_mean_size": 41.3}}}]}